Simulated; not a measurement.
{"material": "Fm-3m Cs₂TeBr₆(111) on I4/mmm Bi₂O₂Se(101)", "family": "junctions of semiconductors and insulators", "design": {"substrate": "Bi2O2Se", "film": "Cs2TeBr6", "fit": 1}, "method": "One abrupt interface between two stoichiometric slabs in vacuum, at 0 K, with the film strained to the substrate. Indices are on the axes of each space group's standard setting. Each crystal was relaxed beforehand in r²SCAN+rVV10 in VASP. The learned potential PET-MAD ranked its faces and endings, and with D3 chose the arrangement, and but for magnetic metals and some other magnets set the film's thinning and inner displacements and each slab's far face, which DFT holds as they are. r²SCAN+rVV10 in our DFT code (PAW, 480 eV, dipole correction) relaxed up to 6 Å on each side of the interface, and the same atoms of each slab alone, for up to three pairs of endings. The values are those of the pair with the highest work of separation less the cost of its two cuts, which is the potential's less what the bare slabs gain in DFT. Band edges are those of the unstrained bulk crystals in HSE06, plus any spin–orbit shift, lined up by the atoms' potentials in each slab's middle, and followed to the interface along any field there. The spin–orbit shifts of Bi₂O₂Se are HSE06's own, on that build. They're how far the whole zone's edges move, against the mean potential, when the coupling is turned on. The spin–orbit shifts of Cs₂TeBr₆ are from r²SCAN in VASP.", "check_against_measurements": {"summary": "The valence offsets were compared with published measurements on 103 pairs, whatever face was measured, and the conduction offsets on 40, many of them derived from measured gaps. They were 0.91 and 0.93 eV off (root mean square). Half of the valence offsets were within 0.38 eV, but 19 missed by over 1 eV, and the worst by 3.9 eV. Sorted afterwards, those with a face that is said to be made neutral by a partly filled plane, or with a warning of a field, did no better than predicting no change, and those with a gap of over 6 eV were about 1.2 eV off. The work and the dipole are unchecked. About a fifth of the library was added after this comparison: most of its magnets, ordered alloys and semimetals, every crystal of over 24 atoms, and those with Pr, Nd or a noble gas.", "properties": {"valence offset": {"bar": "missed, with a mean error in a change of 0.92 eV, against a bar of 0.35 and 1.76 for predicting no change", "least_change_taken_as_resolved": "0.95 eV"}, "conduction offset": {"bar": "missed, with a mean error in a change of 0.70 eV, against a bar of 0.35 and 1.42 for predicting no change", "least_change_taken_as_resolved": "0.95 eV"}}}, "known_limit": "Our DFT code often warns that a k-mesh, which is shifted off Γ, lacks the crystal's symmetry. For 107 bulk crystals with that warning, the HSE06 gaps were within 0.1 eV of VASP's. Its effect on the slabs is untested.", "warnings": ["Nothing tests how far the two crystals would react in time, or whether this interface could be grown. Other faces, endings or oxygen contents can give very different values."], "caution": "Some of these results are doubtful; see the notes after them.", "substrate": {"formula": "Bi2O2Se", "space_group": "I4/mmm", "lattice_lengths_A": [3.884, 3.884, 12.224], "face": "(101)", "cells_in_the_ending": 1, "outer_planes_before_relaxing": "Bi, O at 0.4 Å, Se at 1.3 Å, O at 2.2 Å", "on_the_relaxed_bare_face": "each element's outermost atom lies at a depth of 0.0 Å for Bi, 0.2 Å for O and 1.1 Å for Se", "hse06_gap_eV": 0.86, "r2scan_rvv10_gap_without_spin_orbit_coupling_eV": 0.85, "spin_orbit_coupling_included": true, "bare_ionisation_energy_eV": 4.84, "bare_electron_affinity_eV": 3.98}, "film": {"formula": "Cs2TeBr6", "space_group": "Fm-3m", "lattice_lengths_A": [10.878, 10.878, 10.878], "face": "(111)", "cells_in_the_ending": 1, "outer_planes_before_relaxing": "CsBr₃, Te at 1.6 Å", "on_the_relaxed_bare_face": "each element's outermost atom lies at a depth of 0.0 Å for Br, 0.2 Å for Cs and 1.6 Å for Te", "note": "The lattice lengths are the unstrained crystal's, and the bare levels the strained film's.", "hse06_gap_eV": 2.44, "r2scan_rvv10_gap_without_spin_orbit_coupling_eV": 2.11, "spin_orbit_coupling_included": true, "bare_ionisation_energy_eV": 6.19, "bare_electron_affinity_eV": 3.75}, "fit": "2 cells of Cs₂TeBr₆(111) on 4 of Bi₂O₂Se(101), with [10-1] along [010], in 99.6 Å² and 174 atoms; the film is strained by +1.0% and −3.7% in the plane and +1.1% along its normal", "values": {"valence_offset_eV": -1.38, "conduction_offset_eV": 0.2, "work_of_separation_J_per_m2": 0.36, "shortest_distance_across_A": 3.05, "interface_dipole_eV": -0.03, "alignment": "straddling (type I), with the lower conduction edge in Bi₂O₂Se and the higher valence edge in Bi₂O₂Se"}, "standard_errors": {}, "definitions": {"valence_offset_eV": "The film's valence edge less the substrate's.", "conduction_offset_eV": "The film's conduction edge less the substrate's.", "work_of_separation_J_per_m2": "The energy to part the interface into two relaxed slabs, with the film still strained.", "shortest_distance_across_A": "The shortest distance between an atom of the substrate and one of the film.", "interface_dipole_eV": "How far joining raises the film's levels against the substrate's, from where a common vacuum level puts them."}, "search": ["the learned potential PET-MAD, with D3's dispersion, relaxed 32 placings, and has a work of separation of 0.37 J/m² for this one", "Bi₂O₂Se ends, before relaxing and in one cell of its face, in Bi, O at 0.4 Å, Se at 1.3 Å, O at 2.2 Å", "Cs₂TeBr₆ ends, before relaxing and in one cell of its face, in CsBr₃, Te at 1.6 Å"], "other_endings": [], "bonding": "shortest distance across 3.05 Å (Cs–O, the film's atom first); contacts within 1.17 times their covalent radii and 0.7 Å of both atoms' shortest: Cs–O 3.0 per nm² at 3.05–3.56 Å, Cs–Se 1.0 per nm² at 3.72 Å, Cs–Bi 1.0 per nm² at 3.84 Å", "structure": {"cell_A": [[-7.769, 0.0, 0.0], [0.0, -12.826, 0.0], [0.0, 0.0, 53.76]], "symbols": "Bi O Se O Bi Bi O Se O Bi Bi O Se O Bi Bi O Se O Bi Bi O Se O Bi Bi O Se O Bi Bi O Se O Bi Bi O Se O Bi Bi O Se O Bi Bi O Se O Bi Bi O Se O Bi Bi O Se O Bi Bi O Se O Bi Bi O Se O Bi Bi O Se O Bi Bi O Se O Bi Bi O Se O Bi Bi O Se O Bi Bi O Se O Bi Bi O Se O Bi Bi O Se O Bi Bi O Se O Bi Bi O Se O Bi Bi O Se O Bi Cs Br Br Br Te Br Br Br Cs Cs Br Br Br Te Br Br Br Cs Cs Br Br Br Te Br Br Br Cs Cs Br Br Br Te Br Br Br Cs Cs Br Br Br Te Br Br Br Cs Cs Br Br Br Te Br Br Br Cs", "substrate_atoms": 120, "positions_from_the_learned_potential_A": [[-5.84, -5.06, 7.09], [-3.89, -3.82, 7.27], [-5.82, -0.58, 8.19], [-5.83, -4.18, 9.07], [-3.89, -2.99, 9.28], [-5.83, -5.95, 10.67], [-3.88, -4.66, 10.95], [-5.83, -1.71, 11.87], [-5.83, -5.21, 12.8], [-3.88, -4.01, 13.18], [-3.88, -0.59, 14.27], [-3.88, -5.8, 14.65], [-5.83, -2.88, 15.57], [-5.83, -6.38, 16.5], [-3.88, -5.18, 16.88], [-3.88, -1.76, 17.97], [-5.83, -0.56, 18.35], [-5.83, -4.06, 19.27], [-3.88, -1.15, 20.2], [-3.88, -6.36, 20.58], [-3.88, -2.94, 21.67], [-5.83, -1.74, 22.05], [-5.83, -5.26, 22.91], [-3.89, -2.28, 23.9], [-5.83, -1.03, 24.22], [-3.86, -3.96, 25.58], [-5.83, -2.8, 25.79], [-5.83, -6.37, 26.61], [-3.85, -3.18, 27.59], [-5.86, -2.09, 27.87], [-1.96, -5.06, 7.09], [-0.0, -3.82, 7.27], [-1.94, -0.58, 8.19], [-1.94, -4.18, 9.07], [-0.0, -2.99, 9.28], [-1.94, -5.95, 10.67], [-7.77, -4.66, 10.95], [-1.94, -1.71, 11.87], [-1.94, -5.21, 12.8], [-0.0, -4.01, 13.18], [-0.0, -0.59, 14.27], [-0.0, -5.8, 14.65], [-1.94, -2.88, 15.57], [-1.94, -6.38, 16.5], [-0.0, -5.18, 16.88], [-0.0, -1.76, 17.97], [-1.94, -0.56, 18.35], [-1.94, -4.06, 19.27], [-0.0, -1.15, 20.2], [-0.0, -6.36, 20.58], [-0.0, -2.94, 21.67], [-1.94, -1.74, 22.05], [-1.95, -5.24, 22.91], [-7.77, -2.28, 23.89], [-1.94, -1.0, 24.18], [-0.03, -3.97, 25.58], [-1.94, -2.73, 25.77], [-1.94, -6.33, 26.68], [-0.03, -3.21, 27.6], [-1.98, -1.75, 27.74], [-3.9, -11.47, 7.09], [-1.94, -10.23, 7.27], [-3.88, -6.99, 8.19], [-3.89, -10.59, 9.07], [-1.94, -9.4, 9.28], [-3.89, -12.37, 10.67], [-1.94, -11.07, 10.95], [-3.88, -8.12, 11.87], [-3.88, -11.62, 12.8], [-1.94, -10.42, 13.18], [-1.94, -7.0, 14.27], [-1.94, -12.21, 14.65], [-3.88, -9.3, 15.57], [-3.88, -12.8, 16.5], [-1.94, -11.6, 16.88], [-1.94, -8.17, 17.97], [-3.88, -6.97, 18.35], [-3.88, -10.47, 19.27], [-1.94, -7.56, 20.2], [-1.94, -12.77, 20.58], [-1.94, -9.35, 21.67], [-3.88, -8.15, 22.05], [-3.89, -11.66, 22.93], [-1.94, -8.7, 23.89], [-3.89, -7.41, 24.17], [-1.94, -10.39, 25.52], [-3.9, -9.2, 25.72], [-3.91, -12.78, 26.71], [-1.94, -9.51, 27.49], [-3.88, -8.3, 27.72], [-0.02, -11.47, 7.09], [-5.83, -10.23, 7.27], [-7.76, -6.99, 8.19], [-0.0, -10.59, 9.07], [-5.83, -9.4, 9.28], [-0.0, -12.37, 10.67], [-5.83, -11.07, 10.95], [-0.0, -8.12, 11.87], [-0.0, -11.62, 12.8], [-5.83, -10.42, 13.18], [-5.83, -7.0, 14.27], [-5.83, -12.21, 14.65], [-0.0, -9.3, 15.57], [-0.0, -12.8, 16.5], [-5.83, -11.6, 16.88], [-5.83, -8.17, 17.97], [-0.0, -6.97, 18.35], [-0.0, -10.47, 19.27], [-5.83, -7.56, 20.2], [-5.83, -12.77, 20.58], [-5.83, -9.35, 21.67], [-0.0, -8.15, 22.05], [-7.77, -11.66, 22.93], [-5.83, -8.69, 23.87], [-7.75, -7.41, 24.17], [-5.83, -10.39, 25.54], [-7.74, -9.2, 25.72], [-7.72, -12.79, 26.72], [-5.82, -9.6, 27.6], [-0.0, -8.31, 27.72], [-5.8, -3.3, 46.52], [-7.75, -6.51, 46.63], [-1.92, -3.22, 46.67], [-3.86, -6.51, 46.63], [-1.92, -5.41, 45.1], [-3.83, -4.31, 43.5], [-1.92, -7.57, 43.46], [-0.01, -4.31, 43.5], [-5.8, -7.5, 43.43], [-1.92, -5.35, 40.3], [-3.89, -8.56, 40.28], [-5.8, -5.29, 40.3], [-7.73, -8.55, 40.28], [-5.81, -7.47, 38.7], [-7.73, -6.39, 37.12], [-5.81, -9.66, 37.11], [-3.88, -6.39, 37.13], [-5.8, -3.18, 37.11], [-5.8, -7.49, 34.15], [-3.89, -4.33, 33.48], [-1.91, -7.43, 34.16], [-7.71, -4.33, 33.48], [-5.8, -3.0, 32.15], [-3.91, -7.95, 31.0], [-5.8, -4.76, 30.07], [-7.69, -7.95, 31.01], [-1.91, -4.82, 30.14], [-1.92, -9.72, 46.52], [-3.86, -0.1, 46.63], [-5.81, -9.63, 46.67], [-7.75, -0.1, 46.63], [-5.8, -11.82, 45.1], [-7.71, -10.72, 43.5], [-5.81, -1.16, 43.46], [-3.9, -10.72, 43.5], [-1.92, -1.09, 43.43], [-5.81, -11.76, 40.3], [-0.0, -2.14, 40.28], [-1.92, -11.7, 40.3], [-3.84, -2.14, 40.28], [-1.92, -1.06, 38.7], [-3.84, -12.8, 37.12], [-1.92, -3.24, 37.11], [-7.77, -12.8, 37.13], [-1.92, -9.59, 37.11], [-1.92, -1.06, 34.03], [-0.01, -10.7, 33.65], [-5.8, -1.08, 34.06], [-3.82, -10.7, 33.64], [-1.91, -9.38, 32.3], [-7.76, -1.55, 30.81], [-1.91, -11.23, 30.34], [-3.84, -1.55, 30.82], [-5.8, -11.3, 30.18]], "relaxed_positions_A": [[-5.84, -5.06, 7.09], [-3.89, -3.82, 7.27], [-5.82, -0.58, 8.19], [-5.83, -4.18, 9.07], [-3.89, -2.99, 9.28], [-5.83, -5.95, 10.67], [-3.88, -4.66, 10.95], [-5.83, -1.71, 11.87], [-5.83, -5.21, 12.8], [-3.88, -4.01, 13.18], [-3.88, -0.59, 14.27], [-3.88, -5.8, 14.65], [-5.83, -2.88, 15.57], [-5.83, -6.38, 16.5], [-3.88, -5.18, 16.88], [-3.88, -1.76, 17.97], [-5.83, -0.56, 18.35], [-5.83, -4.06, 19.27], [-3.88, -1.15, 20.2], [-3.88, -6.36, 20.58], [-3.88, -2.94, 21.67], [-5.83, -1.74, 22.05], [-5.83, -5.27, 22.94], [-3.88, -2.28, 23.91], [-5.83, -1.03, 24.21], [-3.86, -3.95, 25.6], [-5.83, -2.81, 25.8], [-5.83, -6.4, 26.68], [-3.85, -3.2, 27.61], [-5.84, -2.08, 27.87], [-1.96, -5.06, 7.09], [-0.0, -3.82, 7.27], [-1.94, -0.58, 8.19], [-1.94, -4.18, 9.07], [-0.0, -2.99, 9.28], [-1.94, -5.95, 10.67], [-7.77, -4.66, 10.95], [-1.94, -1.71, 11.87], [-1.94, -5.21, 12.8], [0.0, -4.01, 13.18], [0.0, -0.59, 14.27], [0.0, -5.8, 14.65], [-1.94, -2.88, 15.57], [-1.94, -6.38, 16.5], [0.0, -5.18, 16.88], [0.0, -1.76, 17.97], [-1.94, -0.56, 18.35], [-1.94, -4.06, 19.27], [0.0, -1.15, 20.2], [0.0, -6.36, 20.58], [0.0, -2.94, 21.67], [-1.94, -1.74, 22.05], [-1.94, -5.26, 22.94], [-7.77, -2.28, 23.91], [-1.94, -1.01, 24.17], [-0.02, -3.96, 25.6], [-1.94, -2.74, 25.78], [-1.94, -6.37, 26.73], [-0.03, -3.21, 27.62], [-1.95, -1.77, 27.76], [-3.9, -11.47, 7.09], [-1.94, -10.23, 7.27], [-3.88, -6.99, 8.19], [-3.89, -10.59, 9.07], [-1.94, -9.4, 9.28], [-3.89, -12.37, 10.67], [-1.94, -11.07, 10.95], [-3.88, -8.12, 11.87], [-3.88, -11.62, 12.8], [-1.94, -10.42, 13.18], [-1.94, -7.0, 14.27], [-1.94, -12.21, 14.65], [-3.88, -9.3, 15.57], [-3.88, -12.8, 16.5], [-1.94, -11.6, 16.88], [-1.94, -8.17, 17.97], [-3.88, -6.97, 18.35], [-3.88, -10.47, 19.27], [-1.94, -7.56, 20.2], [-1.94, -12.77, 20.58], [-1.94, -9.35, 21.67], [-3.88, -8.15, 22.05], [-3.89, -11.67, 22.95], [-1.94, -8.69, 23.9], [-3.9, -7.41, 24.17], [-1.95, -10.37, 25.52], [-3.91, -9.21, 25.73], [-3.92, -12.81, 26.77], [-1.94, -9.54, 27.51], [-3.88, -8.34, 27.73], [-0.02, -11.47, 7.09], [-5.83, -10.23, 7.27], [-7.76, -6.99, 8.19], [-0.0, -10.59, 9.07], [-5.83, -9.4, 9.28], [-0.0, -12.37, 10.67], [-5.83, -11.07, 10.95], [0.0, -8.12, 11.87], [0.0, -11.62, 12.8], [-5.83, -10.42, 13.18], [-5.83, -7.0, 14.27], [-5.83, -12.21, 14.65], [0.0, -9.3, 15.57], [0.0, -12.8, 16.5], [-5.83, -11.6, 16.88], [-5.83, -8.17, 17.97], [0.0, -6.97, 18.35], [0.0, -10.47, 19.27], [-5.83, -7.56, 20.2], [-5.83, -12.77, 20.58], [-5.83, -9.35, 21.67], [0.0, -8.15, 22.05], [-7.76, -11.67, 22.95], [-5.83, -8.69, 23.88], [-7.76, -7.41, 24.17], [-5.83, -10.38, 25.54], [-7.75, -9.21, 25.73], [-7.72, -12.81, 26.77], [-5.83, -9.64, 27.61], [-0.01, -8.34, 27.74], [-5.8, -3.31, 46.49], [-7.74, -6.52, 46.6], [-1.92, -3.22, 46.64], [-3.86, -6.52, 46.6], [-1.91, -5.41, 45.07], [-3.82, -4.31, 43.47], [-1.92, -7.58, 43.43], [-0.01, -4.31, 43.47], [-5.8, -7.5, 43.4], [-1.92, -5.36, 40.27], [-3.88, -8.56, 40.25], [-5.8, -5.29, 40.27], [-7.72, -8.56, 40.25], [-5.8, -7.48, 38.67], [-7.72, -6.39, 37.1], [-5.8, -9.66, 37.08], [-3.88, -6.4, 37.1], [-5.8, -3.18, 37.08], [-5.8, -7.46, 34.09], [-3.87, -4.31, 33.52], [-1.91, -7.43, 34.2], [-7.73, -4.31, 33.52], [-5.8, -3.0, 32.17], [-3.89, -7.95, 31.04], [-5.8, -4.79, 30.15], [-7.7, -7.95, 31.04], [-1.91, -4.81, 30.11], [-1.91, -9.72, 46.49], [-3.86, -0.11, 46.6], [-5.8, -9.64, 46.64], [-7.74, -0.11, 46.6], [-5.8, -11.82, 45.07], [-7.71, -10.72, 43.47], [-5.8, -1.16, 43.43], [-3.89, -10.73, 43.47], [-1.91, -1.09, 43.4], [-5.8, -11.77, 40.27], [0.0, -2.15, 40.25], [-1.92, -11.71, 40.27], [-3.84, -2.15, 40.25], [-1.92, -1.06, 38.67], [-3.84, -12.8, 37.1], [-1.92, -3.25, 37.08], [-7.76, -12.81, 37.1], [-1.91, -9.6, 37.08], [-1.92, -1.06, 33.96], [0.01, -10.69, 33.69], [-5.8, -1.06, 34.08], [-3.84, -10.69, 33.69], [-1.91, -9.39, 32.33], [-7.76, -1.58, 30.82], [-1.91, -11.24, 30.38], [-3.85, -1.58, 30.82], [-5.8, -11.29, 30.17]], "largest_force_eV_per_A": 0.075}, "notes_on_the_results": {"warnings": ["The comparison with measurements had no search of the whole zone, and took every spin–orbit shift from r²SCAN, so it doesn't test how the edges of Bi₂O₂Se are found here."]}, "run_times": ["structure search with the learned potential PET-MAD and D3 (174 atoms): 332 s on 16 vCPUs (AMD EPYC).", "r²SCAN+rVV10 potentials and edges of a bulk crystal in our DFT code, 2 runs (5 to 9 atoms): 5 s each on 16 vCPUs (AMD EPYC).", "HSE06 band edges of a bulk crystal in our DFT code, 2 runs (5 to 9 atoms): 6 to 14 s each on 16 vCPUs (AMD EPYC).", "r²SCAN+rVV10 relaxation of a slab in our DFT code, 3 runs (54 to 174 atoms): 47 to 419 s each on 16 vCPUs (Intel Xeon).", "r²SCAN+rVV10 single point of a slab in our DFT code, 3 runs (54 to 174 atoms): 37 to 279 s each on 16 vCPUs (Intel Xeon).", "HSE06 band edges of Bi₂O₂Se, at listed points and over the zone, in our DFT code (5 atoms): 14 s on 16 vCPUs (AMD EPYC).", "HSE06 band edges of Bi₂O₂Se over the zone, without and with spin–orbit coupling, each started from r²SCAN, in our DFT code (5 atoms): 34 s on 16 vCPUs (Intel Xeon).", "HSE06 band edges of Cs₂TeBr₆, at listed points and over the zone, in our DFT code (9 atoms): 22 s on 16 vCPUs (Intel Xeon)."]}